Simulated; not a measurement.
{"formula": "Nb5Te8", "space_group": "P312", "property": "orbital make-up of the electronic states", "method": {"name": "r²SCAN+rVV10, with Löwdin's projections of the states", "program": "our DFT code", "known_error": "In our tests on 61 crystals, our DFT code and VASP agreed within 0.05 eV on a centre and 1 point on a share nine times in ten, but another choice of orbitals often changes a share by 10 to 60% of itself, and typically moves a centre by 0.1 eV, or by 0.3 for an early metal's d and 0.7 for a metal's p."}, "notes": ["Our DFT code projects the states on free atoms' orbitals, made orthogonal by Löwdin's method, and our own script averages over energy, so counts and shares are approximate.", "A shell's centre is the mean energy of the middle 80% of its filled states, over all its element's atoms, and its marks are the means around their 10% and 90% points. Its count includes its share of the bonds, so a formally empty shell has one too.", "Energies are from the Fermi level, and states are counted down to −17 eV. A shell may have gaps between its marks, so its centre is a mean and needn't be a level. Weight in a distant band can pull a mark far out, and the centre too.", "Densities of states are of both spins, and are converged to about 5%, except beside narrow peaks and in dips. Those at the Fermi level are averaged over about 0.1 eV, so beside a steep edge they take in its tail.", "The rest of the states lies in shells that aren't named, such as most elements' outer s, or in no orbital, as between the atoms. Most metals' empty p shells aren't projected on, so their neighbours' counts and shares take in part of that weight.", "These states are calculated without spin–orbit coupling, which would split Te 5p.", "The remaining notes are on the crystal's structure and ground state.", "r²SCAN+rVV10 can give a metal moments that are too large, or that the real one lacks, and can choose the wrong order."], "caution": "The crystal's structure or ground state is in some doubt; see the notes after the results.", "values": {"filled_shells": {"Nb 4d": {"electrons_per_atom": 4.4, "centre_eV": -2.35, "lower_mark_eV": -6.7, "upper_mark_eV": -0.4}, "Te 5s": {"electrons_per_atom": 1.7, "centre_eV": -11.65, "lower_mark_eV": -12.6, "upper_mark_eV": -8.6}, "Te 5p": {"electrons_per_atom": 4.2, "centre_eV": -3.35, "lower_mark_eV": -5.3, "upper_mark_eV": -1.4}}, "states_at_the_fermi_level_per_eV_per_atom": 0.31, "mean_states_per_eV_per_atom_in_ranges_from_the_fermi_level": {"−1.5 to 0 eV": 0.64, "−0.3 to 0 eV": 0.53, "0 to 0.3 eV": 0.19, "0 to 1.5 eV": 0.41}, "shares_at_the_fermi_level_percent": {"Nb 4d": 74, "Te 5p": 21, "Te 5s": 2, "the rest": 3}, "states_at_the_fermi_level_per_eV_per_atom_of_its_element": {"Nb 4d": 0.59, "Te 5s": 0.008, "Te 5p": 0.11}}, "structure": {"cell": {"a": 6.472, "c": 27.737}, "sites": [["Nb", "1a", 0, 0, 0], ["Nb", "2g", 0, 0, 0.1246], ["Nb", "2g", 0, 0, 0.3783], ["Nb", "2h", "1/3", "2/3", 0.1271], ["Nb", "2h", "1/3", "2/3", 0.2523], ["Nb", "2h", "1/3", "2/3", 0.3771], ["Nb", "2i", "2/3", "1/3", 0.1259], ["Nb", "2i", "2/3", "1/3", 0.3783], ["Te", "6l", 0.0013, 0.3427, 0.0617], ["Te", "6l", 0.0016, 0.3349, 0.5576], ["Te", "6l", 0.3321, 0.0084, 0.1902], ["Te", "6l", 0.3335, 0.0072, 0.6865]], "relaxed_in": "r²SCAN+rVV10", "starting_structure": "a guess, made by putting other elements into another crystal's structure, and relaxing or resizing it with learned potentials"}, "ground_state": {"method": "r²SCAN+rVV10", "program": "our DFT code", "energy_above_hull_meV_per_atom": 20, "magnetic_order": "ferrimagnetic", "kind_of_order_is_decided_in_this_method": false}, "notes_on_the_results": {"notes": ["Within 1.5 eV of the Fermi level the density of states, per eV and atom and averaged over about 0.1 eV, is highest (0.82) at −0.75 eV. Within 1.5 eV of the Fermi level it is lowest (0.083) at +0.40 eV.", "The remaining notes are on the crystal's structure and ground state.", "The magnetic order is undecided, since the lowest states are too close to rank with confidence."]}, "run_times": {"this_property": ["Our DFT code, r²SCAN+rVV10 single point with density of states, 2 runs (39 atoms, 432-point k-mesh for the density of states, spin-polarised): 29 min (300 k-points) and 34 min (147 k-points) on 16 vCPUs (Intel Xeon)."]}}